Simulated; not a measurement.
{"formula": "Sr2AlS8O28", "space_group": "P2_1/c", "property": "Bader charges", "method": {"name": "r²SCAN, with Bader's analysis of the density", "program": "our DFT code", "known_error": "In our tests on over 100 crystals, our DFT code's and VASP's mean charges of an element differed by 0.01 e in the median, and by about 0.3 e at most, in perchlorates, where our DFT code's match a calculation with all the electrons."}, "notes": ["Sites are numbered by element in the order of the structure's list, and are given only where an element's atoms differ by 0.05 e or more.", "A Bader charge is not an oxidation state: in a salt it's usually smaller, and in an alloy it also counts how the atoms share the space.", "Our own script averages the atoms' charges, and gives any maximum of the density on a bond between two like atoms of a non-metal or metalloid to those atoms.", "Electrons between the atoms, as in an electride, count as an atom's unless the density has a maximum there.", "The remaining notes are on the crystal's structure and ground state.", "Without a U, r²SCAN can turn an insulating oxide or halide with moments into a metal.", "r²SCAN can give a metal moments that are too large, or that the real one lacks, and can choose the wrong order."], "caution": "The crystal's structure or ground state is in some doubt; see the notes after the results.", "values": {"mean_charges_e": {"Sr": 1.78, "Al": 2.63, "S": 4.03, "O": -1.37}, "charges_of_unlike_sites_e": {"O1": -1.37, "O2": -1.3, "O3": -1.28, "O4": -1.47, "O5": -1.46, "O6": -1.29, "O7": -1.46, "O8": -1.4, "O9": -1.31, "O10": -1.32, "O11": -1.37, "O12": -1.38, "O13": -1.39, "O14": -1.38}, "mean_basin_volumes_Å3": {"Sr": 16.8, "Al": 3.1, "S": 3.7, "O": 16.1}}, "structure": {"cell": {"a": 7.003, "b": 13.277, "c": 13.266, "beta": 114.36}, "sites": [["Sr", "4e", 0.3596, 0.1442, 0.6644], ["Al", "2a", 0, 0, 0], ["S", "4e", 0.1168, 0.7186, 0.5862], ["S", "4e", 0.1888, 0.5237, 0.8992], ["S", "4e", 0.2725, 0.08, 0.2325], ["S", "4e", 0.2861, 0.148, 0.9427], ["O", "4e", 0.0299, 0.6982, 0.0124], ["O", "4e", 0.0324, 0.0447, 0.6574], ["O", "4e", 0.0525, 0.1894, 0.8624], ["O", "4e", 0.0944, 0.0213, 0.1531], ["O", "4e", 0.1307, 0.6266, 0.5265], ["O", "4e", 0.2268, 0.0799, 0.3426], ["O", "4e", 0.2444, 0.0589, 0.9977], ["O", "4e", 0.2585, 0.1851, 0.2067], ["O", "4e", 0.2537, 0.0082, 0.5123], ["O", "4e", 0.3201, 0.6001, 0.8828], ["O", "4e", 0.3031, 0.7362, 0.6841], ["O", "4e", 0.3703, 0.1223, 0.8647], ["O", "4e", 0.391, 0.2263, 0.0204], ["O", "4e", 0.4698, 0.0314, 0.2584]], "relaxed_in": "r²SCAN", "starting_structure": "a guess, made by putting other elements into another crystal's structure, and relaxing or resizing it with learned potentials"}, "ground_state": {"method": "r²SCAN", "program": "our DFT code", "energy_above_hull_meV_per_atom": 12, "magnetic_order": "ferromagnetic", "kind_of_order_is_decided_in_this_method": false}, "notes_on_the_results": {"notes": ["The basins leave out 8% of the cell, where the density is under 0.001 electrons per bohr³.", "The remaining notes are on the crystal's structure and ground state.", "The magnetic order is undecided, since a rougher run with opposed spins, which are slight within the atomic spheres, ended near or below parallel spins and wasn't followed up.", "The ground state's Fermi level lies about 0.1 eV below a gap of about 6.4 eV, with 2 holes between them for every 78 atoms. A functional without exact exchange, or a high symmetry, can spread out a carrier that the real crystal traps."]}, "run_times": {"this_property": ["Our DFT code, r²SCAN single point with Bader charges (78 atoms, 84 k-points, spin-polarised): 8.9 min on 16 vCPUs (Intel Xeon)."]}}